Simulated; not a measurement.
{"material": "Pm-3m Ti₃AlN(100) on P-4m2 InGaSb₂(001) [zincblende (100)]", "family": "metals on semiconductors and insulators", "design": {"substrate": "InGaSb2", "film": "Ti3AlN", "fit": 1}, "method": "One abrupt interface between two stoichiometric slabs in vacuum, at 0 K, with the film strained to the substrate. Indices are on the axes of each space group's standard setting. Each crystal was relaxed beforehand in r²SCAN+rVV10 in VASP. The learned potential PET-MAD ranked its faces and endings, and with D3 chose the arrangement, and but for magnetic metals and some other magnets set the film's thinning and inner displacements and each slab's far face, which DFT holds as they are. r²SCAN+rVV10 in our DFT code (PAW, 480 eV, dipole correction) relaxed up to 6 Å on each side of the interface, and the same atoms of each slab alone, for up to three pairs of endings. The values are those of the pair with the highest work of separation less the cost of its two cuts, which is the potential's less what the bare slabs gain in DFT. Band edges are those of the unstrained bulk crystals in HSE06, plus any spin–orbit shift from r²SCAN in VASP, lined up by the atoms' potentials in each slab's middle, and followed to the interface along any field there.", "check_against_measurements": {"summary": "The barriers were compared with published measurements on 249 pairs, whatever face was measured and with a pair's two barriers related by its measured gap, and were 0.45 eV off for electrons and 0.53 for holes (root mean square), with the largest misses on wide gaps. Their differences between two substrates under one metal beat predicting none, though for electrons only narrowly without the gaps of over 5 eV, but those between two metals on one substrate didn't: they were 0.44 eV off against 0.38, though 70% of those measured at 0.2 eV or more had the right sign. The works were compared with those of 62 pairs, mostly from liquid drops on ceramics or glass and then raised by 28% (the median by which the solid metals' calculated surface energies exceed their liquids' measured surface tensions), and were 0.76 J/m² too high on average, most of all on nitrides, SiC and diamond, and their differences were worse than predicting none (1.04 against 0.54 J/m²). The dipole is unchecked. Where two metals' barriers were calculated to differ by 0.65 eV or more, the measured difference was typically a third of that, so a ranking of metals is the calculation's, and may not hold in real contacts. The 25 electron barriers that were calculated at 0.6 eV or less, with 1.5 eV or more for holes, were 0.5 eV too low on average. About a fifth of the library was added after this comparison: most of its magnets, ordered alloys and semimetals, every crystal of over 24 atoms, and those with Pr, Nd or a noble gas. Eleven electron barriers with those metals, seven of them Cr's, were then 0.77 eV off, or 0.43 without Cr on BN, which was 2.2 eV too low. Three more were stopped unfinished.", "properties": {"electron barrier": {"bar": "missed, with an error in a change of substrate of 0.63 eV, against a bar of 0.40 and 1.31 for predicting no change", "least_change_taken_as_resolved": "0.65 eV"}, "hole barrier": {"bar": "missed, with an error in a change of substrate of 0.80 eV, against a bar of 0.40 and 1.71 for predicting no change", "least_change_taken_as_resolved": "0.8 eV"}}, "failed": {"a barrier's change between two metals on one substrate": "an error of 0.44 eV, against a bar of 0.40 and 0.38 for predicting no change", "work of separation": "an error in a change of 1.04 J/m², against a bar of 0.45 and 0.54 for predicting no change"}}, "warnings": ["Under this face, InGaSb₂'s ordered cell has planes with unlike shares of In and Ga, where a random alloy's are alike. So its bare levels and the values belong to this ordering and ending, and needn't be the alloy's.", "InGaSb₂ is a small ordered cell, which stands for a crystal whose mixed atoms are usually disordered. Its gap and band edges may differ from a random one's by a few tenths of an eV.", "Nothing tests how far the two crystals would react in time, or whether this interface could be grown. Other faces, endings or oxygen contents can give very different values."], "caution": "Some of these results are doubtful; see the notes after them.", "substrate": {"formula": "InGaSb2", "space_group": "P-4m2", "lattice_lengths_A": [4.445, 4.445, 6.388], "face": "(001)", "cells_in_the_ending": 2, "outer_planes_before_relaxing": "In, Sb₂ at 1.7 Å", "on_the_relaxed_bare_face": "each element's outermost atom lies at a depth of 0.0 Å for In, 0.2 Å for Sb and 1.8 Å for Ga", "hse06_gap_eV": 0.11, "r2scan_rvv10_gap_without_spin_orbit_coupling_eV": 0.06, "spin_orbit_coupling_included": true, "bare_ionisation_energy_eV": 4.17, "bare_electron_affinity_eV": 4.06}, "film": {"formula": "Ti3AlN", "space_group": "Pm-3m", "lattice_lengths_A": [4.11, 4.11, 4.11], "face": "(100)", "cells_in_the_ending": 1, "outer_planes_before_relaxing": "Ti₂N, TiAl at 2.1 Å", "on_the_relaxed_bare_face": "each element's outermost atom lies at a depth of 0.0 Å for N, 0.3 Å for Ti and 2.3 Å for Al", "note": "The lattice lengths are the unstrained crystal's, and the bare levels the strained film's.", "bare_work_function_eV": 3.69}, "fit": "5 cells of Ti₃AlN(100) on 4 of InGaSb₂(001), with [02-1] along [010], in 79.0 Å² and 139 atoms; the film is strained by −3.3% and −3.3% in the plane and +3.6% along its normal", "values": {"electron_barrier_eV": 0.08, "hole_barrier_eV": 0.03, "work_of_separation_J_per_m2": 1.99, "shortest_distance_across_A": 2.75, "interface_dipole_eV": -0.45}, "standard_errors": {"electron_barrier_eV": 0.2, "hole_barrier_eV": 0.2, "interface_dipole_eV": 0.2}, "definitions": {"electron_barrier_eV": "The substrate's conduction edge less the Fermi level.", "hole_barrier_eV": "The Fermi level less the substrate's valence edge.", "work_of_separation_J_per_m2": "The energy to part the interface into two relaxed slabs, with the film still strained.", "shortest_distance_across_A": "The shortest distance between an atom of the substrate and one of the film.", "interface_dipole_eV": "How far joining raises the film's levels against the substrate's, from where a common vacuum level puts them.", "standard_errors": "Rough allowances for tied endings, a field in a slab, charge in r²SCAN's bands or a semimetal's gap on the k-mesh. They aren't statistical, and leave out the method's own error."}, "search": ["the learned potential PET-MAD, with D3's dispersion, relaxed 32 placings of 4 pairs of endings, and has a work of separation of 1.92 J/m² for this one", "InGaSb₂(001) is made neutral by a partly filled outer plane, and ends, before relaxing and in 2 cells of its face, in In, Sb₂ at 1.7 Å", "Ti₃AlN ends, before relaxing and in one cell of its face, in Ti₂N, TiAl at 2.1 Å", "InGaSb₂'s indices are on its ordered cell's axes, and its (001) is the (100) face of its parent zincblende"], "other_endings": ["in the same DFT with InGaSb₂ ending in Ga, Sb₂ at 1.5 Å, which ranks 0.14 J/m² behind: electron barrier 0.15 eV, hole barrier −0.04 eV, dipole −0.71 eV and work of separation 1.80 J/m², with a bare ionisation energy of 4.36 eV for InGaSb₂ and Ti–Ga nearest across (its joined cell's furthest atom, of Sb, moved 2.83 Å; less sure, for charge in r²SCAN's own bands, a negative barrier, a rearranged joined cell, a rearranged bare slab and the start of a reaction or of mixing)", "in the same DFT with InGaSb₂ ending in Ga, Sb₂ at 1.5 Å and Ti₃AlN ending in TiAl, Ti₂N at 2.1 Å, which ranks 0.23 J/m² behind: electron barrier −0.08 eV, hole barrier 0.19 eV, dipole +0.18 eV and work of separation 1.71 J/m², with a bare ionisation energy of 4.36 eV for InGaSb₂, a bare work function of 4.35 eV for Ti₃AlN and Ti–Ga nearest across (its joined cell's furthest atom, of Ga, moved 1.24 Å; less sure, for charge in r²SCAN's own bands, a negative barrier, a rearranged joined cell and a rearranged bare slab)"], "bonding": "shortest distance across 2.75 Å (Ti–Sb, the film's atom first); contacts within 1.17 times their covalent radii and 0.7 Å of both atoms' shortest: Ti–Sb 20.2 per nm² at 2.75–2.95 Å, Ti–In 5.1 per nm² at 2.86–3.01 Å", "structure": {"cell_A": [[0.0, 8.889, 0.0], [-8.889, 0.0, 0.0], [0.0, 0.0, 50.4]], "symbols": "In Sb Sb Ga Ga Sb Sb In In Sb Sb Ga Ga Sb Sb In In Sb Sb Ga Ga Sb Sb In In Sb Sb Ga Ga Sb Sb In In Sb Sb Ga Ga Sb Sb In In Sb Sb Ga Ga Sb Sb In In Sb Sb Ga Ga Sb Sb In In Sb Sb Ga Ga Sb Sb In Ti Al Ti Ti N Ti Al Ti Ti N Ti Al Ti Ti N Ti Al Ti Ti N Ti Al Ti Ti N Ti Al Ti Ti N Ti Al Ti Ti N Ti Al Ti Ti N Ti Al Ti Ti N Ti Al Ti Ti N Ti Al Ti Ti N Ti Al Ti Ti N Ti Al Ti Ti N Ti Al Ti Ti N Ti Al Ti Ti N", "substrate_atoms": 64, "positions_from_the_learned_potential_A": [[-0.0, 0.01, 7.45], [-0.0, 6.23, 7.6], [-0.0, 2.68, 7.6], [-2.23, 6.67, 9.15], [-2.23, 2.23, 9.15], [-6.64, 4.45, 10.68], [-2.24, 4.45, 10.68], [0.0, 0.0, 12.37], [0.0, 4.44, 12.37], [0.0, 6.67, 14.08], [0.0, 2.22, 14.08], [-2.22, 6.67, 15.57], [-2.22, 2.22, 15.57], [-6.67, 4.44, 17.05], [-2.22, 4.44, 17.05], [0.0, 0.0, 18.76], [0.0, 4.44, 18.76], [0.0, 6.67, 20.47], [0.0, 2.22, 20.47], [-2.22, 6.67, 21.96], [-2.22, 2.22, 21.96], [-6.67, 4.44, 23.44], [-2.22, 4.44, 23.44], [0.0, 0.0, 25.15], [0.0, 4.44, 25.15], [-0.06, 6.66, 26.91], [-0.12, 2.22, 26.87], [-2.32, 7.35, 28.25], [-2.18, 3.87, 28.0], [-6.92, 4.4, 30.09], [-3.32, 6.05, 30.37], [-0.24, 8.04, 30.14], [-4.45, 4.46, 7.45], [-4.45, 1.78, 7.6], [-4.45, 7.13, 7.6], [-6.67, 2.23, 9.15], [-6.67, 6.67, 9.15], [-2.2, 0.0, 10.68], [-6.69, 0.01, 10.68], [-4.44, 4.44, 12.37], [-4.44, 0.0, 12.37], [-4.44, 2.22, 14.08], [-4.44, 6.67, 14.08], [-6.67, 2.22, 15.57], [-6.67, 6.67, 15.57], [-2.22, 0.0, 17.05], [-6.67, 0.0, 17.05], [-4.44, 4.44, 18.76], [-4.44, 0.0, 18.76], [-4.44, 2.22, 20.47], [-4.44, 6.67, 20.47], [-6.67, 2.22, 21.96], [-6.67, 6.67, 21.96], [-2.22, 0.0, 23.44], [-6.67, 0.0, 23.44], [-4.44, 4.44, 25.15], [-4.44, 0.0, 25.15], [-4.4, 2.24, 26.95], [-4.5, 6.66, 26.81], [-6.74, 2.35, 28.22], [-6.68, 6.59, 28.37], [-1.49, 2.56, 30.36], [-6.39, 0.08, 29.72], [-3.42, 0.67, 29.39], [-2.56, 8.77, 42.95], [-5.22, 0.77, 42.93], [-3.45, 1.66, 40.88], [-4.34, 7.88, 40.88], [-2.56, 8.77, 40.87], [-2.56, 8.77, 38.77], [-5.23, 0.76, 38.73], [-3.48, 1.64, 36.68], [-4.34, 7.86, 36.66], [-2.56, 8.76, 36.65], [-2.67, 8.76, 34.56], [-5.24, 0.76, 34.48], [-3.37, 1.7, 32.33], [-4.46, 8.12, 32.04], [-2.59, 8.76, 32.49], [-7.89, 1.66, 42.95], [-1.67, 2.55, 42.93], [-8.78, 3.43, 40.88], [-0.78, 0.76, 40.88], [-7.9, 1.65, 40.87], [-7.89, 1.66, 38.77], [-1.67, 2.54, 38.73], [-8.76, 3.45, 36.69], [-0.8, 0.79, 36.65], [-7.89, 1.66, 36.65], [-7.82, 1.73, 34.56], [-1.68, 2.55, 34.58], [-8.63, 3.49, 32.26], [-0.82, 0.87, 32.54], [-7.85, 1.66, 32.49], [-0.78, 5.21, 42.95], [-3.45, 6.1, 42.93], [-1.67, 6.99, 40.88], [-2.56, 4.32, 40.88], [-0.78, 5.21, 40.87], [-0.78, 5.21, 38.77], [-3.45, 6.1, 38.73], [-1.67, 6.99, 36.65], [-2.55, 4.29, 36.66], [-0.78, 5.21, 36.66], [-0.73, 5.18, 34.58], [-3.43, 6.06, 34.52], [-1.66, 7.01, 32.41], [-2.5, 4.29, 32.37], [-0.74, 5.22, 32.52], [-6.11, 6.99, 42.95], [-8.78, 7.88, 42.93], [-7.0, 8.77, 40.88], [-7.9, 6.1, 40.88], [-6.12, 6.99, 40.87], [-6.11, 6.99, 38.77], [-8.78, 7.88, 38.73], [-7.0, 8.77, 36.66], [-7.89, 6.11, 36.67], [-6.12, 6.99, 36.62], [-6.06, 6.98, 34.51], [-8.79, 7.89, 34.57], [-7.23, 8.66, 32.39], [-7.84, 6.04, 32.31], [-6.09, 7.01, 32.44], [-4.34, 3.44, 42.95], [-7.0, 4.33, 42.93], [-5.23, 5.21, 40.88], [-6.12, 2.54, 40.88], [-4.34, 3.43, 40.87], [-4.33, 3.43, 38.77], [-7.0, 4.32, 38.73], [-5.21, 5.21, 36.65], [-6.12, 2.55, 36.67], [-4.34, 3.43, 36.63], [-4.38, 3.41, 34.53], [-6.98, 4.35, 34.51], [-5.15, 5.24, 32.2], [-6.01, 2.36, 32.09], [-4.35, 3.42, 32.45]], "relaxed_positions_A": [[-0.0, 0.01, 7.45], [-0.0, 6.23, 7.6], [-0.0, 2.68, 7.6], [-2.23, 6.67, 9.15], [-2.23, 2.23, 9.15], [-6.64, 4.45, 10.68], [-2.24, 4.45, 10.68], [0.0, 0.0, 12.37], [0.0, 4.44, 12.37], [0.0, 6.67, 14.08], [0.0, 2.22, 14.08], [-2.22, 6.67, 15.57], [-2.22, 2.22, 15.57], [-6.67, 4.44, 17.05], [-2.22, 4.44, 17.05], [0.0, 0.0, 18.76], [0.0, 4.44, 18.76], [0.0, 6.67, 20.47], [0.0, 2.22, 20.47], [-2.22, 6.67, 21.96], [-2.22, 2.22, 21.96], [-6.67, 4.44, 23.44], [-2.22, 4.44, 23.44], [0.0, 0.0, 25.15], [0.0, 4.44, 25.15], [-0.21, 6.63, 26.86], [0.18, 2.22, 26.9], [-2.52, 5.68, 27.91], [-2.08, 3.23, 27.94], [-6.87, 4.38, 30.26], [-3.18, 6.11, 30.47], [0.35, 8.09, 30.36], [-4.45, 4.46, 7.45], [-4.45, 1.78, 7.6], [-4.45, 7.13, 7.6], [-6.67, 2.23, 9.15], [-6.67, 6.67, 9.15], [-2.2, 0.0, 10.68], [-6.69, 0.01, 10.68], [-4.44, 4.44, 12.37], [-4.44, 0.0, 12.37], [-4.44, 2.22, 14.08], [-4.44, 6.67, 14.08], [-6.67, 2.22, 15.57], [-6.67, 6.67, 15.57], [-2.22, 0.0, 17.05], [-6.67, 0.0, 17.05], [-4.44, 4.44, 18.76], [-4.44, 0.0, 18.76], [-4.44, 2.22, 20.47], [-4.44, 6.67, 20.47], [-6.67, 2.22, 21.96], [-6.67, 6.67, 21.96], [-2.22, 0.0, 23.44], [-6.67, 0.0, 23.44], [-4.44, 4.44, 25.15], [-4.44, 0.0, 25.15], [-4.33, 2.26, 26.84], [-4.81, 6.65, 26.9], [-6.45, 2.36, 28.45], [-7.04, 6.68, 28.63], [-1.65, 2.66, 30.49], [-5.32, 0.83, 30.42], [-2.41, -0.04, 28.99], [-2.47, 8.84, 43.16], [-5.13, 0.84, 43.14], [-3.36, 1.73, 41.09], [-4.25, 7.95, 41.09], [-2.47, 8.84, 41.09], [-2.47, 8.84, 38.98], [-5.13, 0.84, 38.95], [-3.36, 1.72, 36.8], [-4.24, 7.94, 36.8], [-2.47, 8.84, 36.87], [-2.46, 8.84, 34.71], [-5.12, 0.83, 34.69], [-3.46, 1.69, 32.42], [-4.21, 7.9, 32.38], [-2.46, 8.84, 32.63], [-7.8, 1.73, 43.16], [-1.58, 2.62, 43.14], [-8.69, 3.51, 41.09], [-0.69, 0.84, 41.09], [-7.81, 1.73, 41.09], [-7.8, 1.73, 38.98], [-1.58, 2.62, 38.95], [-8.69, 3.51, 36.81], [-0.69, 0.84, 36.8], [-7.8, 1.73, 36.88], [-7.79, 1.76, 34.74], [-1.57, 2.62, 34.68], [-8.69, 3.51, 32.41], [-0.7, 0.89, 32.41], [-7.8, 1.74, 32.67], [-0.69, 5.29, 43.16], [-3.36, 6.18, 43.14], [-1.58, 7.06, 41.09], [-2.47, 4.39, 41.09], [-0.69, 5.28, 41.09], [-0.69, 5.28, 38.98], [-3.36, 6.17, 38.95], [-1.57, 7.07, 36.8], [-2.47, 4.4, 36.8], [-0.69, 5.28, 36.88], [-0.66, 5.28, 34.73], [-3.35, 6.17, 34.68], [-1.52, 7.07, 32.47], [-2.43, 4.37, 32.5], [-0.66, 5.3, 32.66], [-6.02, 7.07, 43.16], [-8.69, 7.95, 43.14], [-6.91, 8.84, 41.09], [-7.81, 6.17, 41.09], [-6.03, 7.06, 41.09], [-6.02, 7.06, 38.98], [-8.69, 7.95, 38.95], [-6.91, 8.84, 36.79], [-7.8, 6.18, 36.81], [-6.02, 7.06, 36.87], [-6.01, 7.03, 34.71], [-8.68, 7.95, 34.7], [-6.84, 8.89, 32.57], [-7.72, 6.06, 32.43], [-6.01, 7.06, 32.61], [-4.24, 3.51, 43.16], [-6.91, 4.4, 43.14], [-5.13, 5.29, 41.09], [-6.03, 2.62, 41.09], [-4.25, 3.51, 41.09], [-4.24, 3.51, 38.98], [-6.91, 4.39, 38.95], [-5.14, 5.28, 36.81], [-6.02, 2.62, 36.81], [-4.24, 3.51, 36.88], [-4.27, 3.51, 34.74], [-6.91, 4.4, 34.68], [-5.07, 5.3, 32.38], [-6.07, 2.73, 32.43], [-4.24, 3.51, 32.69]], "largest_force_eV_per_A": 0.043}, "notes_on_the_results": {"known_limit": "Against measurements of liquid metals on crystals with a gap, this method's works of separation did worse than predicting no change. They are those of ideal, clean faces, and can be many times the measured ones, above all on diamond, SiC and nitrides. ", "warnings": ["InGaSb₂'s bare levels, and so the dipole, are those of its partly filled plane, and may be far from a real surface's. So may the line-up, where the crystals hardly bond.", "r²SCAN inverts InGaSb₂'s bands, at least with spin–orbit coupling, so its shifts are those of its p and s levels at Γ, which were told apart once beforehand. Its edges are less sure for that.", "The Fermi level has reached r²SCAN's own conduction band, whose carriers hold it back, so the barriers are less sure. The edges are read just behind the relaxed atoms.", "The joined cell has rearranged, moving an atom of In in InGaSb₂ by 3.8 Å, and another search could end elsewhere.", "The crystals have begun to react or mix, and the values include that. These atoms have lost at least half of their shortest bonds to their own crystal, and are bonded to the other: 1 In of InGaSb₂ (from Sb to Ti).", "Alone, the slab of InGaSb₂ has rearranged, moving an atom of In by 1.4 Å. Its bare levels are that slab's, and the work is measured against it."]}, "run_times": ["structure search with the learned potential PET-MAD and D3 (139 atoms): 473 s on 16 vCPUs (AMD EPYC).", "r²SCAN+rVV10 potentials and edges of a bulk crystal in our DFT code (4 atoms): 4 s on 16 vCPUs (AMD EPYC).", "HSE06 band edges of a bulk crystal in our DFT code (4 atoms): 6 s on 16 vCPUs (AMD EPYC).", "r²SCAN+rVV10 relaxation of a slab in our DFT code, 7 runs (64 to 139 atoms): 44 to 538 s each on 16 vCPUs (AMD EPYC, Intel Xeon).", "r²SCAN+rVV10 single point of a slab in our DFT code, 7 runs (64 to 139 atoms): 24 to 321 s each on 16 vCPUs (AMD EPYC)."]}